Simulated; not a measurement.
{"formula": "Sr3Lu4O9", "space_group": "R3", "property": "surface energy and band edges", "of": {"face": "(1 0 -1 1)", "terminations": ["SrO2, with LuO at 0.71 Å beneath it as cut", "O, with LuO at 0.57 Å beneath it as cut"]}, "method": {"name": "r²SCAN on a slab", "program": "dft"}, "notes": ["The cut breaks 14.2 Lu–O (2.16 to 2.40 Å) and 6.1 Sr–O (2.49 to 2.89 Å) bonds per nm², for the two new faces together.", "The slab's two sides differ, so its energy and stress are their means, and any pair of numbers is in the order of the terminations.", "The slab is bare and stoichiometric. A learned potential (PET-OMat) chose its cut.", "The remaining notes are on the crystal's structure and ground state.", "The gap in r²SCAN is typically 20 to 30% too narrow, by our tests."], "caution": "Some of these results are doubtful; see the notes after them.", "structure": {"cell": {"a": 5.862, "c": 24.71}, "sites": [["Sr", "3a", 0, 0, 0], ["Sr", "3a", 0, 0, 0.1704], ["Sr", "3a", 0, 0, 0.568], ["Lu", "3a", 0, 0, 0.3047], ["Lu", "3a", 0, 0, 0.4296], ["Lu", "3a", 0, 0, 0.743], ["Lu", "3a", 0, 0, 0.8685], ["O", "9b", 0.0218, 0.6133, 0.0351], ["O", "9b", 0.0821, 0.3449, 0.4775], ["O", "9b", 0.0875, 0.7491, 0.9188]], "relaxed_in": "r²SCAN", "starting_structure": "a guess, made by putting other elements into another crystal's structure, and relaxing or resizing it with learned potentials", "slab": {"atoms": 80, "thickness_A": 24.9, "surface_cell": {"a": 5.86, "b": 8.9, "gamma": 109.2}}}, "values": {"mean_surface_energy_J_per_m2": null, "ionisation_energy_eV": null, "electron_affinity_eV": null}, "ground_state": {"method": "r²SCAN", "program": "dft", "energy_above_hull_meV_per_atom": 53, "magnetic_order": "none"}, "notes_on_the_results": {"notes": ["As cut, the slab has an electric field inside, from a polar cut or from charge that passes between its sides, and it wasn't relaxed. Another termination of this face needn't have one. Such a field tilts a slab's levels, and makes its energy depend on its thickness. So its figures are unreliable, and none is given as a value."], "on_the_method": {"known_error": "None applies, since it gives no value."}}, "run_times": {"this_property": ["The learned potential PET-OMat, first guess at the structure, which DFT may not use (16 atoms): 7 s on 4 vCPUs (AMD EPYC).", "The learned potential PET-OMat, screening and relaxations of candidate slabs, 6 runs (at most 128 atoms): from 1.8 min (1 face) to 12 min (15 faces) on 16 vCPUs (AMD EPYC), summing to 28 min.", "r²SCAN single point, 26 runs: from 22 s (48 atoms, 16 k-points, cell with vacuum) to 15 min (128 atoms, 30 k-points, cell with vacuum) on 16 vCPUs, summing to 1.7 h.", "r²SCAN single point, 7 runs (16 atoms): from 25 s (48 k-points) to 68 s (135 k-points) on 4 vCPUs (AMD EPYC), summing to 4.2 min.", "r²SCAN relaxation in a fixed cell, 3 runs (cell with vacuum): from 41 s (48 atoms, 6 k-points, 7 steps) to 4.9 min (80 atoms, 28 k-points, 4 steps) on 16 vCPUs (AMD EPYC), summing to 10 min.", "r²SCAN single point with band energies (80 atoms, 60 k-points, bands at 22 k-points, cell with vacuum): 9.8 min on 16 vCPUs (AMD EPYC).", "r²SCAN single point with band energies, 2 runs (16 atoms, bands at 1 k-point): 10 s (25 k-points) and 11 s (32 k-points) on 4 vCPUs (AMD EPYC).", "HSE06 single point, 2 runs: 17 s (16 atoms, 25 k-points) and 3.2 min (48 atoms, 8 k-points, cell with vacuum) on 16 vCPUs (AMD EPYC).", "Together these used 41 vCPU-hours.", "These runs were for 10 cuts of its faces together."]}}